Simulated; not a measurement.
{"series": "The ideal strength of rock-salt NbN in shear on (1 1 0) along [1 -1 0], by pressure", "what_changes": "the hydrostatic pressure", "about": "These values are gathered from the members' own records, and the series may have further members that aren't given here. A pair of members is compared in the methods that have both. The methods disagree on it if two put it in opposite orders, each by more than any stated margin, and it's otherwise too close to tell if one is within that margin. Signs are counted likewise. A percentage is null where the mean size is within the margin. Agreement between methods doesn't show that they're right.", "quantities": [{"quantity": "the peak stress, in GPa", "methods_and_checks": [{"for": ["-2 GPa", "4 GPa", "8 GPa"], "about": "The ideal strength is the first peak of the true stress against the engineering strain, along a path that keeps the cell's periodicity and the symmetry that the load leaves. It is an upper bound for a crystal with no defects, and real ones usually fail far below it. Each functional followed its own path in VASP 6.6.1 (a patched build). Values of this sort haven't been checked against measurements."}, {"for": ["0 GPa"], "about": "The ideal strength is the first peak of the true stress against the engineering strain, along a path that keeps the cell's periodicity and the symmetry that the load leaves. It is an upper bound for a crystal with no defects, and real ones usually fail far below it. Each functional followed its own path in VASP 6.6.1 (a patched build). On the cases calculated so far, the main method missed its check against published measurements, most of them taken from abstracts or at second hand: a crystal's lowest limit in shear differed from the stress at an indenter's first pop-in by 38% (1.9 GPa) at the median of 22 crystals, and was the higher in 12, and the order was right in 83% of the pairs whose measurements differ by over 30%."}], "members": [{"member": "-2 GPa", "note": "In r²SCAN this structure is unstable, or nearly so, even with no load: its lowest phonon is 10.63i THz at q = (1, 0, 0), and its stiffness's least eigenvalue 65 GPa. So the values are those of a crystal that may distort only as far as its cell and symmetry allow.", "r2SCAN": 24.5, "PBEsol": 26.3, "RPBE": 20.6}, {"member": "0 GPa", "note": "In r²SCAN this structure is unstable, or nearly so, even with no load: its lowest phonon is 10.63i THz at q = (1, 0, 0), and its stiffness's least eigenvalue 65 GPa. So the values are those of a crystal that may distort only as far as its cell and symmetry allow.", "r2SCAN": 25.7, "PBEsol": 27.5, "RPBE": 21.8}, {"member": "4 GPa", "note": "In r²SCAN this structure is unstable, or nearly so, even with no load: its lowest phonon is 10.63i THz at q = (1, 0, 0), and its stiffness's least eigenvalue 65 GPa. So the values are those of a crystal that may distort only as far as its cell and symmetry allow.", "r2SCAN": 27.9, "PBEsol": 29.9, "RPBE": 24.2}, {"member": "8 GPa", "note": "In r²SCAN this structure is unstable, or nearly so, even with no load: its lowest phonon is 10.63i THz at q = (1, 0, 0), and its stiffness's least eigenvalue 65 GPa. So the values are those of a crystal that may distort only as far as its cell and symmetry allow.", "r2SCAN": 30.1, "PBEsol": 32.2, "RPBE": 26.5}], "agreement": {"margin": 0.2, "all methods": {"on_each_member's_sign": {"agree": 4, "disagree": 0}, "on_each_pair's_order": {"agree": 6, "disagree": 0}}, "PBEsol against r2SCAN": {"on_each_member's_sign": {"agree": 4, "disagree": 0}, "on_each_pair's_order": {"agree": 6, "disagree": 0}, "mean_difference": 1.93, "mean_absolute_difference_as_percent_of_the_mean_size": 7.1, "mean_absolute_difference_in_changes_between_members_as_percent_of_their_mean_size": 5.8}, "RPBE against r2SCAN": {"on_each_member's_sign": {"agree": 4, "disagree": 0}, "on_each_pair's_order": {"agree": 6, "disagree": 0}, "mean_difference": -3.77, "mean_absolute_difference_as_percent_of_the_mean_size": 14.0, "mean_absolute_difference_in_changes_between_members_as_percent_of_their_mean_size": 5.8}}}, {"quantity": "the strain at the peak, in per cent", "methods_and_checks": [{"for": ["-2 GPa", "4 GPa", "8 GPa"], "about": "The ideal strength is the first peak of the true stress against the engineering strain, along a path that keeps the cell's periodicity and the symmetry that the load leaves. It is an upper bound for a crystal with no defects, and real ones usually fail far below it. Each functional followed its own path in VASP 6.6.1 (a patched build). Values of this sort haven't been checked against measurements."}, {"for": ["0 GPa"], "about": "The ideal strength is the first peak of the true stress against the engineering strain, along a path that keeps the cell's periodicity and the symmetry that the load leaves. It is an upper bound for a crystal with no defects, and real ones usually fail far below it. Each functional followed its own path in VASP 6.6.1 (a patched build). On the cases calculated so far, the main method missed its check against published measurements, most of them taken from abstracts or at second hand: a crystal's lowest limit in shear differed from the stress at an indenter's first pop-in by 38% (1.9 GPa) at the median of 22 crystals, and was the higher in 12, and the order was right in 83% of the pairs whose measurements differ by over 30%."}], "members": [{"member": "-2 GPa", "note": "In r²SCAN this structure is unstable, or nearly so, even with no load: its lowest phonon is 10.63i THz at q = (1, 0, 0), and its stiffness's least eigenvalue 65 GPa. So the values are those of a crystal that may distort only as far as its cell and symmetry allow.", "r2SCAN": 17.5, "PBEsol": 17.5, "RPBE": 17.5}, {"member": "0 GPa", "note": "In r²SCAN this structure is unstable, or nearly so, even with no load: its lowest phonon is 10.63i THz at q = (1, 0, 0), and its stiffness's least eigenvalue 65 GPa. So the values are those of a crystal that may distort only as far as its cell and symmetry allow.", "r2SCAN": 17.5, "PBEsol": 17.5, "RPBE": 17.5}, {"member": "4 GPa", "note": "In r²SCAN this structure is unstable, or nearly so, even with no load: its lowest phonon is 10.63i THz at q = (1, 0, 0), and its stiffness's least eigenvalue 65 GPa. So the values are those of a crystal that may distort only as far as its cell and symmetry allow.", "r2SCAN": 17.5, "PBEsol": 17.5, "RPBE": 17.5}, {"member": "8 GPa", "note": "In r²SCAN this structure is unstable, or nearly so, even with no load: its lowest phonon is 10.63i THz at q = (1, 0, 0), and its stiffness's least eigenvalue 65 GPa. So the values are those of a crystal that may distort only as far as its cell and symmetry allow.", "r2SCAN": 17.5, "PBEsol": 17.5, "RPBE": 17.5}], "agreement": {"margin": 2.0, "all methods": {"on_each_member's_sign": {"agree": 4, "disagree": 0}, "on_each_pair's_order": {"agree": 0, "disagree": 0, "too_close_to_tell": 6}}, "PBEsol against r2SCAN": {"on_each_member's_sign": {"agree": 4, "disagree": 0}, "on_each_pair's_order": {"agree": 0, "disagree": 0, "too_close_to_tell": 6}, "mean_difference": 0.0, "mean_absolute_difference_as_percent_of_the_mean_size": 0.0, "mean_absolute_difference_in_changes_between_members_as_percent_of_their_mean_size": null}, "RPBE against r2SCAN": {"on_each_member's_sign": {"agree": 4, "disagree": 0}, "on_each_pair's_order": {"agree": 0, "disagree": 0, "too_close_to_tell": 6}, "mean_difference": 0.0, "mean_absolute_difference_as_percent_of_the_mean_size": 0.0, "mean_absolute_difference_in_changes_between_members_as_percent_of_their_mean_size": null}}}]}